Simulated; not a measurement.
{"formula": "SrIn2As2O7", "space_group": "R32", "property": "band gap", "method": {"name": "HSE06, without phonons or spin–orbit coupling, but for the values that name the coupling", "program": "dft"}, "values": {"band_gap_eV": 4.29, "gap_type": "direct", "valence_top_at": "Γ", "conduction_bottom_at": "Γ", "least_direct_gap_eV": 4.29, "band_gap_with_spin_orbit_eV": 4.29}, "structure": {"cell": {"a": 5.479, "c": 26.031}, "sites": [["Sr", "3a", 0, 0, 0], ["In", "6c", 0, 0, 0.4248], ["As", "6c", 0, 0, 0.2395], ["O", "3b", 0, 0, 0.5], ["O", "18f", 0.0412, 0.3936, 0.94]], "relaxed_in": "r²SCAN", "starting_structure": "a guess, made by putting other elements into a known structure and scaling its cell"}, "ground_state": {"method": "r²SCAN", "program": "dft", "energy_above_hull_meV_per_atom": 146, "band_gap_eV": 3.38, "magnetic_order": "none"}, "notes_on_the_results": {"notes": ["Spin–orbit coupling doesn't change the gap in r²SCAN on this structure, and so is taken not to change HSE06's."], "on_the_method": {"known_error": "In our tests on crystals other than halides to which it gave 4 to 6 eV, HSE06 missed 14 measured band gaps by 0.4 eV on average, nearly always too narrow, and 28 edges of absorption by as much, either way."}}, "run_times": {"this_property": ["HSE06 single point with band energies (12 atoms, 25 k-points, bands at 5 k-points): 24 s on 16 vCPUs (AMD EPYC).", "r²SCAN+SOC single point with band energies (12 atoms, 49 k-points, with a search for the band edges over many further k-points): 31 s on 16 vCPUs (AMD EPYC).", "Together these used 15 vCPU-minutes.", "Of these, the runs added for a study of the band edges with spin–orbit coupling (methods run: r²SCAN+SOC) used 8.3 vCPU-minutes.", "A calculation may also rest on runs that weren't added for it."]}}